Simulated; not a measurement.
{"series": "Adsorption of the compounds SiX4 on Si₀.₅Ge₀.₅(100)-(2×1), with one H on each dimer atom, beyond DFT", "what_changes": "the ligands", "about": "These values are gathered from the members' own records, and the series may have further members that aren't given here. A pair of members is compared in the methods that have both. The methods disagree on it if two put it in opposite orders, each by more than any stated margin, and it's otherwise too close to tell if one is within that margin. Signs are counted likewise. A percentage is null where the mean size is within the margin. Agreement between methods doesn't show that they're right.", "quantities": [{"quantity": "adsorption energy, in eV", "methods_and_checks": ["Plane-wave PAW DFT, with one adsorbate in a periodic slab's cell. A learned potential proposed the poses, r²SCAN+rVV10 relaxed the best, and the other functionals took its lowest structure, which they relaxed again on metals and left as it was elsewhere, so another form may be lower in them. Each value is for the lowest structure found in which the adsorbate stays whole, counted from the clean slab and the free adsorbate, and is negative for binding. A member that reacted in every start, or in effect in its lowest structure, is missing. Reactions weren't searched for and no barrier was calculated, so a member with no remark on a lower product may be only metastable too. Members can also differ in their cell, as each one's coverage shows, and unlike surfaces in their slab's thickness and in how fully they're ended. The methods beyond DFT are single points on r²SCAN+rVV10's structures. The RPA takes the whole slab and PBEsol's orbitals, and rSE adds renormalised single excitations. A CCSD(T)-corrected value is RPA+rSE's on the slab, or failing that r²SCAN+rVV10's, plus CCSD(T)'s difference from it on a capped cluster."], "members": [{"member": "SiH4", "note": "0.8 per nm²; no bond to the surface; in r²SCAN+rVV10 its class is unchecked against measurements; in RPA+rSE its class is unchecked against measurements", "RPA+rSE": -0.22, "RPA": -0.17, "r²SCAN+rVV10": -0.2, "rev-vdW-DF2": -0.2, "RPBE-D3": -0.2, "HSE06-D3": -0.31, "ωB97M-V": -0.28}, {"member": "SiCl4", "note": "0.8 per nm²; no bond to the surface; in r²SCAN+rVV10 its class is unchecked against measurements; in RPA+rSE its class is unchecked against measurements", "RPA+rSE": -0.35, "RPA": -0.28, "r²SCAN+rVV10": -0.32, "rev-vdW-DF2": -0.3, "RPBE-D3": -0.31, "HSE06-D3": -0.49, "ωB97M-V": -0.43}], "agreement": {"margin": 0.05, "all methods": {"on_each_member's_sign": {"agree": 2, "disagree": 0}, "on_each_pair's_order": {"agree": 1, "disagree": 0}}, "RPA against RPA+rSE": {"on_each_member's_sign": {"agree": 2, "disagree": 0}, "on_each_pair's_order": {"agree": 1, "disagree": 0}, "mean_difference": 0.06, "mean_absolute_difference_as_percent_of_the_mean_size": 21.1, "mean_absolute_difference_in_changes_between_members_as_percent_of_their_mean_size": 15.4}, "r²SCAN+rVV10 against RPA+rSE": {"on_each_member's_sign": {"agree": 2, "disagree": 0}, "on_each_pair's_order": {"agree": 1, "disagree": 0}, "mean_difference": 0.025, "mean_absolute_difference_as_percent_of_the_mean_size": 8.8, "mean_absolute_difference_in_changes_between_members_as_percent_of_their_mean_size": 7.7}, "rev-vdW-DF2 against RPA+rSE": {"on_each_member's_sign": {"agree": 2, "disagree": 0}, "on_each_pair's_order": {"agree": 1, "disagree": 0}, "mean_difference": 0.035, "mean_absolute_difference_as_percent_of_the_mean_size": 12.3, "mean_absolute_difference_in_changes_between_members_as_percent_of_their_mean_size": 23.1}, "RPBE-D3 against RPA+rSE": {"on_each_member's_sign": {"agree": 2, "disagree": 0}, "on_each_pair's_order": {"agree": 1, "disagree": 0}, "mean_difference": 0.03, "mean_absolute_difference_as_percent_of_the_mean_size": 10.5, "mean_absolute_difference_in_changes_between_members_as_percent_of_their_mean_size": 15.4}, "HSE06-D3 against RPA+rSE": {"on_each_member's_sign": {"agree": 2, "disagree": 0}, "on_each_pair's_order": {"agree": 1, "disagree": 0}, "mean_difference": -0.115, "mean_absolute_difference_as_percent_of_the_mean_size": 40.4, "mean_absolute_difference_in_changes_between_members_as_percent_of_their_mean_size": 38.5}, "ωB97M-V against RPA+rSE": {"on_each_member's_sign": {"agree": 2, "disagree": 0}, "on_each_pair's_order": {"agree": 1, "disagree": 0}, "mean_difference": -0.07, "mean_absolute_difference_as_percent_of_the_mean_size": 24.6, "mean_absolute_difference_in_changes_between_members_as_percent_of_their_mean_size": 15.4}}}]}